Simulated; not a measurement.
{"reaction": "RuOF4 + SiH2Cl2 → RuH(O)F3 + SiHCl2F", "what": "Exchange of ligands in the gas: F on Ru changes places with H on the Si of SiH2Cl2.", "about": "One reaction of two uncharged molecules in the gas. The first is a precursor for atomic layer or chemical vapour deposition, a fragment of one or the product of its earlier exchanges, and the other a co-reactant, etchant, by-product or radical that it may meet. Such reactions run where doses overlap, and are only analogues of those on a surface. The reaction was listed by rule, so the same pair may react faster in another way, and its molecules may never have been made. Each is taken as a monomer, though some, such as BH3 and many of Al's, dimerise. Formulas show which atoms are joined, and no multiple bonds.", "method": {"program": "PySCF 2.15.1, in Gaussian basis sets with density fitting. Elements beyond Kr have scalar-relativistic core potentials, and lighter ones no relativity.", "search": "The learned potential OrbMol-v2 searched each molecule's shapes, conformers and spins. It sought the path from random guesses with the bonds half made, and by drawing the free molecules together, and followed each saddle down on both sides. Isomers of one complex are taken to interconvert freely.", "structures": "The lowest few forms of each molecule and the lowest path's saddles were relaxed in ωB97X-D3(BJ), in def2-TZVP with def2-SVP on C and H. So were that path's intermediates, and the reactants' complex and the deepest one where the potential binds them by over 34 kJ/mol, in one whole spin. That functional also gave the harmonic vibrations (by finite differences), the dipoles, the Mayer bond orders and the Hirshfeld charges, whose free atoms are spherical, spin-restricted Hartree–Fock ones.", "energies": "Single points on those structures in def2-TZVPD, with no counterpoise correction. ωB97M-V is the main method, and each molecule has the spin that is lowest in it. Open shells are unrestricted, and so is a singlet saddle, pair's complex or molecule with a partly filled d shell, where ωB97X-D3(BJ) finds that lower. Those states were tested for stability only in that functional, from which the others start. The d⁰ molecules of Cr, Ru and Os were tested too, unless a doubt says otherwise, but are taken as open shells only where all four functionals prefer that by 8 kJ/mol or more, since exact exchange favours it. Other singlet molecules are restricted and untested. r²SCAN has no exact exchange, and usually puts barriers too low. Spin–orbit coupling is left out, but for the levels of free O, OH and halogen atoms, which are from separate first-order PBE0 runs in our DFT code.", "CCSD(T)": "On restricted Hartree–Fock orbitals with a frozen core, in def2-TZVPP, plus MP2's change on going to def2-QZVPP. It isn't extrapolated to a complete basis. Transition metals' outer s and p shells, and the d shells of Ga to Br and In to I, are correlated in these valence bases with no counterpoise correction, which overbinds their saddles and complexes (by up to 26 kJ/mol, or 39%, in a few tests in MP2).", "thermal_terms": "Ideal gases at 1 bar, of rigid rotors with unscaled harmonic vibrations, each in one conformer. The entropy of modes under about 100 cm⁻¹ is damped by Grimme's formula. All the methods share these terms.", "rates": "Transition-state theory from the free reactants over each saddle, with Eckart's tunnelling. That is in series with their meeting, as hard spheres 5 Å across, and with the products' parting, by detailed balance with such a meeting (or for a single product, with its falling apart at kT/h). They're forward rates, in the limit of high pressure, with any complex in a steady state. An error of 10 kJ/mol changes one eightfold at 300 °C. The shared entropies' error can be tenfold too, and isn't in the spread."}, "known_errors": ["Against measurements on small molecules, ωB97M-V missed three of our five marks. Its reaction enthalpies are off by 7 kJ/mol on average (8%) in 27 cases with no transition metal, which passed, and by 20 (24%) in 14 with one, which missed. Its 16 rates of abstraction are off threefold on average, which passed. Its 12 other rates are off twentyfold, and their changes between like cases by 106%, which missed. The worst are its only two of transition metals: Ti(NMe2)4 with NH3 is ten million times too slow, for no known reason, and Fe(CO)4 with H2, which changes spin, 20,000 times too fast. Its 20 activation energies are off by 7 kJ/mol (42%), which missed. In that order CCSD(T), which lacks that Ti case, is off by 6%, 16%, elevenfold, eightfold and 21%. Four more cases have no calculated rate. Nearly all the rates are of silanes and germanes, and none is of Mo, W, Ru, Rh or Ir, nor of an exchange between centres, a silylation, an addition to an oxo or a transfer of O.", "In 47 random cases with a rate, most of them small, a separate search from other random starts gave one over ten times higher in 1 (2%), by 300,000 times, and over ten times lower in 2.", "DFT refines only the potential's lowest saddle for a stage, unless that fails. "], "molecules": {"RuOF4": {"spin": "singlet", "other_spins_over_it_kJ_mol": {"triplet": {"ωB97M-V": 39.7, "PW6B95-D3(BJ)": 29.9, "PBE0-D3(BJ)": 22.1, "r²SCAN-D4": 12.0}}, "reacting_bonds": ["Ru–F 1.83 Å, order 0.83"], "charges_e": ["Ru +1.00"], "dipole_D": 2.36, "symmetry_number": 4}, "SiH2Cl2": {"spin": "singlet", "reacting_bonds": ["Si–H 1.47 Å, order 0.94"], "charges_e": ["Si +0.35"], "dipole_D": 1.23, "symmetry_number": 2}, "RuH(O)F3": {"spin": "singlet", "reacting_bonds": ["Ru–H 1.56 Å, order 0.89"], "charges_e": ["Ru +0.88"], "dipole_D": 2.66, "symmetry_number": 1}, "SiHCl2F": {"spin": "singlet", "reacting_bonds": ["Si–F 1.59 Å, order 1.15"], "charges_e": ["Si +0.43"], "dipole_D": 1.05, "symmetry_number": 1}}, "reaction_enthalpy_at_298_K_kJ_mol": {"ωB97M-V": -186.5, "PW6B95-D3(BJ)": -177.7, "PBE0-D3(BJ)": -173.3, "r²SCAN-D4": -157.9, "CCSD(T)": -188.5, "range": "30.6 kJ/mol, 17% of their mean size", "signs": "agree"}, "of_which_zero_point_kJ_mol": 1.1, "reaction_entropy_at_298_K_J_mol_K": 20.1, "ωB97M-V_reaction_free_energy_at_1_bar_kJ_mol": {"100 °C": -194.0, "200 °C": -196.1, "300 °C": -198.1, "400 °C": -200.1}, "paths": [{"whole_spin": "singlet", "tries": 192, "path": "The lowest found. A lower one may exist.", "stages": [{"saddle_between": "the reactants' complex and the products' complex, by descents in DFT", "imaginary_mode_cm-1": "173i", "enthalpy_over_the_free_reactants_at_298_K_kJ_mol": {"ωB97M-V": 48.7, "PW6B95-D3(BJ)": 40.8, "PBE0-D3(BJ)": 45.5, "r²SCAN-D4": 36.0, "CCSD(T)": 42.0, "range": "12.7 kJ/mol, 30% of their mean size", "signs": "agree"}, "of_which_zero_point_kJ_mol": 4.2, "entropy_at_298_K_J_mol_K": -168.4, "parting": ["Ru–F 1.98 Å, order 0.49", "Si–H 1.56 Å, order 0.56"], "forming": ["Ru–H 1.88 Å, order 0.36", "Si–F 2.04 Å, order 0.36"], "other_bonds_between_the_two": ["Ru–Si 2.97 Å, order 0.19"], "charge_on_the_first_reactants_atoms_e": 0.01, "structure_Å": "Ru 0.00 0.00 0.00; F 0.07 1.75 -0.60; F -1.45 0.57 0.93; F -0.85 -1.64 0.06; F 1.09 -0.58 -1.55; O 1.29 -0.17 0.92; Cl -0.28 -2.22 -3.40; Si -0.38 -0.25 -2.94; H 0.62 0.67 -3.47; H -1.06 -0.03 -1.55; Cl -2.13 0.40 -3.82"}]}], "rates": {"°C": [100, 200, 300, 400], "log10_rate_constant_cm3_per_molecule_and_s": {"ωB97M-V": [-22.1, -20.5, -19.5, -18.8], "PW6B95-D3(BJ)": [-21.0, -19.7, -18.8, -18.2], "PBE0-D3(BJ)": [-21.7, -20.2, -19.2, -18.5], "r²SCAN-D4": [-20.3, -19.2, -18.4, -17.8], "CCSD(T)": [-21.2, -19.8, -18.9, -18.2], "range": [1.8, 1.3, 1.1, 1.0]}, "ωB97M-V_log10_chance_per_collision": [-12.5, -11.0, -10.0, -9.3], "ωB97M-V_limited_at_300_°C_by": "a saddle", "ωB97M-V_tunnelling_factor_at_the_highest_saddle": [1.0, 1.0, 1.0, 1.0]}, "doubts": ["Some of these results are doubtful; see the notes after them."], "notes_on_the_results": {"doubts": ["In ωB97X-D3(BJ) RuH(O)F3 has a triplet form at least 104 kJ/mol lower, in which a new H–O bond has formed, so it may not last."]}, "run_times": ["search over shapes, conformers and spins, with the learned potential OrbMol-v2, 4 runs (5 to 6 atoms): 12 to 29 s each on 4 vCPUs (AMD EPYC, Intel Xeon).", "ωB97X-D3(BJ) relaxations and vibrations, and single points in four functionals, in PySCF, 2 runs (6 atoms): 1,578 to 3,253 s each on 16 vCPUs (AMD EPYC).", "ωB97X-D3(BJ) relaxations and vibrations, and single points in four functionals, in PySCF, 2 runs (5 atoms): 66 to 121 s each on 4 vCPUs (AMD EPYC, Intel Xeon).", "search for a reaction's path, with the learned potential OrbMol-v2, 2 runs (11 atoms): 230 to 421 s each on 16 vCPUs (AMD EPYC, Intel Xeon).", "ωB97X-D3(BJ) saddle search and vibrations, and single points in four functionals, in PySCF (11 atoms): 1,965 s on 16 vCPUs (AMD EPYC).", "CCSD(T) in a triple-zeta basis, and MP2 in that and a quadruple-zeta one, in PySCF (11 atoms): 3,119 s on 32 vCPUs (Intel Xeon).", "CCSD(T) in a triple-zeta basis, and MP2 in that and a quadruple-zeta one, in PySCF, 2 runs (6 atoms): 260 to 455 s each on 8 vCPUs (AMD EPYC, Intel Xeon).", "CCSD(T) in a triple-zeta basis, and MP2 in that and a quadruple-zeta one, in PySCF, 2 runs (5 atoms): 63 to 154 s each on 4 vCPUs (AMD EPYC)."]}